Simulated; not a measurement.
{"series": "Adsorption of NMe3 on monoclinic HfO₂(-111)", "what_changes": "how the surface is ended", "about": "These values are gathered from the members' own records, and the series may have further members that aren't given here. A pair of members is compared in the methods that have both. The methods disagree on it if two put it in opposite orders, each by more than any stated margin, and it's otherwise too close to tell if one is within that margin. Signs are counted likewise. A percentage is null where the mean size is within the margin. Agreement between methods doesn't show that they're right.", "quantities": [{"quantity": "adsorption energy, in eV", "methods_and_checks": ["Plane-wave PAW DFT, with one adsorbate in a periodic slab's cell. A learned potential proposed the poses, r²SCAN+rVV10 relaxed the best, and the other functionals took its lowest structure, which they relaxed again on metals and left as it was elsewhere, so another form may be lower in them. Each value is for the lowest structure found in which the adsorbate stays whole, counted from the clean slab and the free adsorbate, and is negative for binding. A member that reacted in every start, or in effect in its lowest structure, is missing. Reactions weren't searched for and no barrier was calculated, so a member with no remark on a lower product may be only metastable too. Members can also differ in their cell, as each one's coverage shows, and unlike surfaces in their slab's thickness and in how fully they're ended."], "members": [{"member": "bare monoclinic HfO₂(-111)", "note": "0.8 per nm²; N bonded to the surface's Hf at 2.50 Å", "r²SCAN+rVV10": -1.54, "rev-vdW-DF2": -1.29, "RPBE-D3": -1.28, "HSE06-D3": -1.52, "ωB97M-V": -1.6}, {"member": "fluorinated monoclinic HfO₂(-111), with 18.3 F per nm²", "note": "0.8 per nm²; N bonded to the surface's Hf at 2.44 Å, with 5 Hf–F bonds of the slab opened; counted from a metastable form of the clean slab; its class is unchecked against measurements", "r²SCAN+rVV10": -1.17, "rev-vdW-DF2": -0.88, "RPBE-D3": -0.63, "HSE06-D3": -1.15, "ωB97M-V": -1.29}, {"member": "hydroxylated monoclinic HfO₂(-111), with 2.3 terminal OH and 2.3 bridging OH per nm²", "note": "0.8 per nm²; N bonded to the surface's Hf at 2.50 Å; its class is unchecked against measurements", "r²SCAN+rVV10": -1.42, "rev-vdW-DF2": -1.2, "RPBE-D3": -1.23, "HSE06-D3": -1.43, "ωB97M-V": -1.52}], "agreement": {"margin": 0.05, "all methods": {"on_each_member's_sign": {"agree": 3, "disagree": 0}, "on_each_pair's_order": {"agree": 2, "disagree": 0, "too_close_to_tell": 1}}, "rev-vdW-DF2 against r²SCAN+rVV10": {"on_each_member's_sign": {"agree": 3, "disagree": 0}, "on_each_pair's_order": {"agree": 3, "disagree": 0}, "mean_difference": 0.253, "mean_absolute_difference_as_percent_of_the_mean_size": 18.4, "mean_absolute_difference_in_changes_between_members_as_percent_of_their_mean_size": 18.9}, "RPBE-D3 against r²SCAN+rVV10": {"on_each_member's_sign": {"agree": 3, "disagree": 0}, "on_each_pair's_order": {"agree": 2, "disagree": 0, "too_close_to_tell": 1}, "mean_difference": 0.33, "mean_absolute_difference_as_percent_of_the_mean_size": 24.0, "mean_absolute_difference_in_changes_between_members_as_percent_of_their_mean_size": 94.6}, "HSE06-D3 against r²SCAN+rVV10": {"on_each_member's_sign": {"agree": 3, "disagree": 0}, "on_each_pair's_order": {"agree": 3, "disagree": 0}, "mean_difference": 0.01, "mean_absolute_difference_as_percent_of_the_mean_size": 1.2, "mean_absolute_difference_in_changes_between_members_as_percent_of_their_mean_size": 8.1}, "ωB97M-V against r²SCAN+rVV10": {"on_each_member's_sign": {"agree": 3, "disagree": 0}, "on_each_pair's_order": {"agree": 3, "disagree": 0}, "mean_difference": -0.0933, "mean_absolute_difference_as_percent_of_the_mean_size": 6.8, "mean_absolute_difference_in_changes_between_members_as_percent_of_their_mean_size": 16.2}}}]}